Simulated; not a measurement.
{"material": "C2/m MnPS₃(001) on P6₃/m Si₃N₄(10-10)", "family": "junctions of semiconductors and insulators", "design": {"substrate": "Si3N4", "film": "MnPS3", "fit": 1}, "method": "One abrupt interface between two stoichiometric slabs in vacuum, at 0 K, with the film strained to the substrate. Indices are on the axes of each space group's standard setting. Each crystal was relaxed beforehand in r²SCAN+rVV10 in VASP. The learned potential PET-MAD ranked its faces and endings, and with D3 chose the arrangement, and but for magnetic metals and some other magnets set the film's thinning and inner displacements and each slab's far face, which DFT holds as they are. r²SCAN+rVV10 in our DFT code (PAW, 480 eV, dipole correction) relaxed up to 6 Å on each side of the interface, and the same atoms of each slab alone, for up to three pairs of endings. The values are those of the pair with the highest work of separation less the cost of its two cuts, which is the potential's less what the bare slabs gain in DFT. Band edges are those of the unstrained bulk crystals in HSE06, plus any spin–orbit shift from r²SCAN in VASP, lined up by the atoms' potentials in each slab's middle, and followed to the interface along any field there.", "check_against_measurements": {"summary": "The valence offsets were compared with published measurements on 103 pairs, whatever face was measured, and the conduction offsets on 40, many of them derived from measured gaps. They were 0.91 and 0.93 eV off (root mean square). Half of the valence offsets were within 0.38 eV, but 19 missed by over 1 eV, and the worst by 3.9 eV. Sorted afterwards, those with a face that is said to be made neutral by a partly filled plane, or with a warning of a field, did no better than predicting no change, and those with a gap of over 6 eV were about 1.2 eV off. The work and the dipole are unchecked. About a fifth of the library was added after this comparison: most of its magnets, ordered alloys and semimetals, every crystal of over 24 atoms, and those with Pr, Nd or a noble gas.", "properties": {"valence offset": {"bar": "missed, with a mean error in a change of 0.92 eV, against a bar of 0.35 and 1.76 for predicting no change", "least_change_taken_as_resolved": "0.95 eV"}, "conduction offset": {"bar": "missed, with a mean error in a change of 0.70 eV, against a bar of 0.35 and 1.42 for predicting no change", "least_change_taken_as_resolved": "0.95 eV"}}}, "warnings": ["HSE06 can miss a magnet's gap by over 1 eV. It makes those of iron(III)'s and chromium(III)'s oxides too wide, and those of manganese(II)'s compounds too narrow.", "Nothing tests how far the two crystals would react in time, or whether this interface could be grown. Other faces, endings or oxygen contents can give very different values."], "caution": "Some of these results are doubtful; see the notes after them.", "substrate": {"formula": "Si3N4", "space_group": "P6_3/m", "lattice_lengths_A": [7.597, 7.597, 2.903], "face": "(10-10)", "cells_in_the_ending": 1, "outer_planes_before_relaxing": "Si, N₃ at 0.6 Å, Si at 1.1 Å, Si at 1.5 Å", "on_the_relaxed_bare_face": "each element's outermost atom lies at a depth of 0.0 Å for N and 0.1 Å for Si", "hse06_gap_eV": 5.79, "r2scan_rvv10_gap_without_spin_orbit_coupling_eV": 4.97, "spin_orbit_coupling_included": false, "bare_ionisation_energy_eV": 7.54, "bare_electron_affinity_eV": 1.75}, "film": {"formula": "MnPS3", "space_group": "C2/m", "lattice_lengths_A": [6.027, 10.438, 6.794], "face": "(001)", "cells_in_the_ending": 1, "outer_planes_before_relaxing": "S₃, P at 0.5 Å, Mn₂ at 1.6 Å, P at 2.7 Å", "on_the_relaxed_bare_face": "each element's outermost atom lies at a depth of 0.0 Å for S, 0.6 Å for P and 1.7 Å for Mn", "space_group_note": "The group is that without the spins. The cell was relaxed in a magnetic order of lower symmetry.", "note": "The lattice lengths are the unstrained crystal's, and the bare levels the strained film's.", "hse06_gap_eV": 2.99, "r2scan_rvv10_gap_without_spin_orbit_coupling_eV": 1.91, "spin_orbit_coupling_included": false, "bare_ionisation_energy_eV": 6.54, "bare_electron_affinity_eV": 3.55}, "fit": "3 cells of MnPS₃(001) on 4 of Si₃N₄(10-10), with [1-10] along [0001], in 88.2 Å² and 258 atoms; the film is strained by −3.0% and −3.7% in the plane and +3.6% along its normal", "values": {"valence_offset_eV": -0.31, "conduction_offset_eV": -3.11, "work_of_separation_J_per_m2": 0.54, "shortest_distance_across_A": 2.41, "interface_dipole_eV": -1.31, "alignment": "staggered (type II), with the lower conduction edge in MnPS₃ and the higher valence edge in Si₃N₄"}, "standard_errors": {}, "definitions": {"valence_offset_eV": "The film's valence edge less the substrate's.", "conduction_offset_eV": "The film's conduction edge less the substrate's.", "work_of_separation_J_per_m2": "The energy to part the interface into two relaxed slabs, with the film still strained.", "shortest_distance_across_A": "The shortest distance between an atom of the substrate and one of the film.", "interface_dipole_eV": "How far joining raises the film's levels against the substrate's, from where a common vacuum level puts them."}, "search": ["the learned potential PET-MAD, with D3's dispersion, relaxed 32 placings, and has a work of separation of 0.51 J/m² for this one", "Si₃N₄ ends, before relaxing and in one cell of its face, in Si, N₃ at 0.6 Å, Si at 1.1 Å, Si at 1.5 Å", "MnPS₃ ends, before relaxing and in one cell of its face, in S₃, P at 0.5 Å, Mn₂ at 1.6 Å, P at 2.7 Å", "the potential has no spin, and was given Mg in place of Mn", "in the search, magnetic MnPS₃ kept its bulk's structure throughout"], "other_endings": [], "bonding": "shortest distance across 2.41 Å (S–Si, the film's atom first); contacts within 1.17 times their covalent radii and 0.7 Å of both atoms' shortest: S–Si 2.3 per nm² at 2.41–2.42 Å", "magnetism": ["bulk MnPS₃ is antiferromagnetic, with 4.4 µB on Mn, which came lowest from 10 collinear starts in VASP's r²SCAN before it was relaxed, though another nearly ties with it; longer and non-collinear orders weren't tried, and the real crystal's may differ", "in our DFT code's spheres, which differ from VASP's, its magnetic atoms nearest the interface have 4.2 µB on Mn, against 4.3 µB on Mn at the bare face; inside the slab they have 4.3 µB on Mn", "MnPS₃'s cells are counted as magnetic ones, and its slab's moments needn't cancel", "with spins started as in the bulk, the joined cell has 0.0 µB, and its parts 0.0"], "moments_of_the_structures_atoms_bohr_magnetons": [-0.0, 0.0, -0.0, -0.0, 0.0, 0.0, -0.0, -0.0, 0.0, 0.0, -0.0, -0.0, -0.0, 0.0, 0.0, -0.0, -0.0, -0.0, -0.0, -0.0, -0.0, -0.0, -0.0, -0.0, 0.0, 0.0, -0.0, 0.0, 0.0, 0.0, -0.0, 0.0, -0.0, 0.0, -0.0, -0.0, -0.0, -0.0, -0.0, -0.0, 0.0, -0.0, -0.0, 0.0, -0.0, -0.0, -0.0, 0.0, -0.0, -0.0, 0.0, 0.0, -0.0, -0.0, -0.0, 0.0, 0.0, -0.0, -0.0, -0.0, -0.0, 0.0, -0.0, -0.0, 0.0, 0.0, -0.0, 0.0, -0.0, 0.0, 0.0, 0.0, 0.0, -0.0, 0.0, -0.0, 0.0, 0.0, 0.0, 0.0, 0.0, 0.0, -0.0, 0.0, 0.0, 0.0, -0.0, -0.0, 0.0, 0.0, -0.0, -0.0, 0.0, 0.0, -0.0, -0.0, -0.0, 0.0, 0.0, -0.0, -0.0, -0.0, 0.0, 0.0, -0.0, -0.0, -0.0, 0.0, -0.0, -0.0, -0.0, 0.0, 0.0, 0.0, -0.0, -0.0, 0.0, -0.0, 0.0, 0.0, -0.0, 0.0, -0.0, -0.0, 0.0, 0.0, 0.0, 0.0, -0.0, -0.0, -0.0, -0.0, -0.0, -0.0, 0.0, 0.0, -0.0, 0.0, -0.0, -0.0, 0.0, -0.0, -0.0, -0.0, -0.0, -0.0, -0.0, 0.0, -0.0, -0.0, -0.0, 0.0, 0.0, -0.0, 0.0, -0.0, 0.0, -0.0, 0.0, -0.0, -0.0, 0.0, 0.0, -0.0, -0.0, 0.0, -0.0, 0.0, 0.0, -0.0, -0.0, 0.0, 4.3, -4.3, -0.0, 0.0, -0.0, 0.0, 0.0, -0.0, -0.0, -0.0, 4.3, -4.3, -0.0, 0.0, -0.0, 0.0, -0.0, -0.0, 0.0, -0.0, 4.23, -4.22, -0.0, -0.0, -0.0, 0.0, 0.0, -0.0, -0.0, 0.0, 4.3, -4.3, -0.0, -0.0, -0.0, 0.0, 0.0, -0.0, -0.0, 0.0, 4.3, -4.3, -0.0, 0.0, -0.0, 0.0, -0.0, 0.0, -0.0, 0.0, 4.23, -4.25, 0.0, 0.0, -0.0, 0.0, 0.0, -0.0, -0.0, 0.0, 4.3, -4.3, -0.0, 0.0, -0.0, 0.0, 0.0, -0.0, -0.0, 0.0, 4.3, -4.3, 0.0, -0.0, -0.0, 0.0, 0.0, 0.0, -0.01, -0.0, 4.23, -4.24, 0.0, -0.0, 0.0, -0.0], "structure": {"cell_A": [[-5.805, 0.0, 0.0], [-2.903, -15.194, 0.0], [0.0, 0.0, 50.4]], "symbols": "Si N N N Si Si N N Si Si N N N Si Si N N N Si Si N N Si Si N N N Si Si N N N Si Si N N Si Si N N N Si Si N N N Si Si N N Si Si N N N Si Si N N N Si Si N N Si Si N N N Si Si N N N Si Si N N Si Si N N N Si Si N N N Si Si N N Si Si N N N Si Si N N N Si Si N N Si Si N N N Si Si N N N Si Si N N Si Si N N N Si Si N N N Si Si N N Si Si N N N Si Si N N N Si Si N N Si Si N N N Si Si N N N Si Si N N Si Si N N N Si S S S P Mn Mn P S S S S S S P Mn Mn P S S S S S S P Mn Mn P S S S S S S P Mn Mn P S S S S S S P Mn Mn P S S S S S S P Mn Mn P S S S S S S P Mn Mn P S S S S S S P Mn Mn P S S S S S S P Mn Mn P S S S", "substrate_atoms": 168, "positions_from_the_learned_potential_A": [[-5.08, -0.23, 6.79], [-3.63, -3.8, 6.61], [-3.63, -1.03, 6.73], [-5.08, -6.21, 6.91], [-3.63, -5.27, 7.32], [-3.63, -2.59, 7.68], [-5.08, -2.32, 8.64], [-3.63, -5.25, 9.07], [-5.08, -5.19, 10.02], [-5.08, -2.2, 10.38], [-3.63, -1.36, 10.82], [-5.08, -6.58, 11.04], [-5.08, -3.79, 11.04], [-3.63, -7.38, 11.53], [-5.08, -4.01, 12.76], [-3.63, -0.0, 13.24], [-3.63, -4.82, 13.26], [-5.08, -2.43, 13.46], [-3.63, -1.59, 13.91], [-3.63, -6.22, 14.29], [-5.08, -6.19, 15.23], [-3.63, -1.41, 15.64], [-5.08, -1.38, 16.58], [-5.08, -6.0, 16.96], [-3.63, -5.17, 17.41], [-5.08, -2.78, 17.61], [-5.08, -7.6, 17.63], [-3.63, -3.58, 18.11], [-5.08, -0.22, 19.34], [-3.63, -3.81, 19.8], [-3.63, -1.02, 19.79], [-5.07, -6.25, 20.1], [-3.63, -5.37, 20.53], [-3.63, -2.42, 20.81], [-5.07, -2.33, 21.73], [-3.62, -5.08, 22.23], [-5.01, -4.89, 23.26], [-5.1, -2.11, 23.46], [-3.64, -1.22, 23.88], [-5.04, -6.39, 24.21], [-5.15, -3.57, 24.21], [-3.62, -7.22, 24.51], [-2.18, -0.23, 6.79], [-6.53, -3.8, 6.61], [-0.73, -1.03, 6.73], [-2.18, -6.21, 6.91], [-6.53, -5.27, 7.32], [-0.73, -2.59, 7.68], [-2.18, -2.32, 8.64], [-6.53, -5.25, 9.07], [-2.18, -5.19, 10.02], [-2.18, -2.2, 10.38], [-0.73, -1.36, 10.82], [-2.18, -6.58, 11.04], [-2.18, -3.79, 11.04], [-6.53, -7.38, 11.53], [-2.18, -4.01, 12.76], [-0.73, -0.0, 13.24], [-6.53, -4.82, 13.26], [-2.18, -2.43, 13.46], [-0.73, -1.59, 13.91], [-6.53, -6.22, 14.29], [-2.18, -6.19, 15.23], [-0.73, -1.41, 15.64], [-2.18, -1.38, 16.58], [-2.18, -6.0, 16.96], [-6.53, -5.17, 17.41], [-2.18, -2.78, 17.61], [-2.18, -7.6, 17.63], [-0.73, -3.58, 18.11], [-2.18, -0.22, 19.34], [-6.53, -3.84, 19.85], [-0.73, -1.02, 19.8], [-2.18, -6.25, 20.1], [-6.53, -5.44, 20.54], [-0.73, -2.4, 20.82], [-2.18, -2.33, 21.73], [-6.52, -5.45, 22.35], [-2.23, -4.89, 23.26], [-2.17, -2.11, 23.47], [-0.74, -1.1, 23.69], [-2.2, -6.39, 24.21], [-2.14, -3.57, 24.21], [-6.52, -7.01, 23.65], [-5.08, -7.83, 6.79], [-3.63, -11.4, 6.61], [-3.63, -8.63, 6.73], [-5.08, -13.8, 6.91], [-3.63, -12.86, 7.32], [-3.63, -10.19, 7.68], [-5.08, -9.92, 8.64], [-3.63, -12.85, 9.07], [-5.08, -12.78, 10.02], [-5.08, -9.79, 10.38], [-3.63, -8.96, 10.82], [-5.08, -14.18, 11.04], [-5.08, -11.39, 11.04], [-3.63, -14.98, 11.53], [-5.08, -11.61, 12.76], [-3.63, -7.6, 13.24], [-3.63, -12.42, 13.26], [-5.08, -10.03, 13.46], [-3.63, -9.19, 13.91], [-3.63, -13.82, 14.29], [-5.08, -13.79, 15.23], [-3.63, -9.0, 15.64], [-5.08, -8.97, 16.58], [-5.08, -13.6, 16.96], [-3.63, -12.77, 17.41], [-5.08, -10.37, 17.61], [-5.08, -15.19, 17.63], [-3.63, -11.18, 18.11], [-5.08, -7.81, 19.34], [-3.63, -11.44, 19.85], [-3.63, -8.63, 19.78], [-5.09, -13.85, 20.1], [-3.63, -13.03, 20.55], [-3.63, -10.0, 20.82], [-5.06, -9.92, 21.74], [-3.63, -13.05, 22.39], [-5.16, -12.49, 23.28], [-5.07, -9.7, 23.48], [-3.62, -8.78, 23.93], [-5.13, -14.01, 24.23], [-5.07, -11.17, 24.22], [-3.64, -14.61, 23.67], [-2.18, -7.83, 6.79], [-6.53, -11.4, 6.61], [-6.53, -8.63, 6.73], [-7.98, -13.8, 6.91], [-6.53, -12.86, 7.32], [-6.53, -10.19, 7.68], [-2.18, -9.92, 8.64], [-6.53, -12.85, 9.07], [-7.98, -12.78, 10.02], [-2.18, -9.79, 10.38], [-6.53, -8.96, 10.82], [-7.98, -14.18, 11.04], [-2.18, -11.39, 11.04], [-6.53, -14.98, 11.53], [-7.98, -11.61, 12.76], [-6.53, -7.6, 13.24], [-6.53, -12.42, 13.26], [-2.18, -10.03, 13.46], [-6.53, -9.19, 13.91], [-6.53, -13.82, 14.29], [-7.98, -13.79, 15.23], [-6.53, -9.0, 15.64], [-2.18, -8.97, 16.58], [-7.98, -13.6, 16.96], [-6.53, -12.77, 17.41], [-2.18, -10.37, 17.61], [-7.98, -15.19, 17.63], [-6.53, -11.18, 18.11], [-2.18, -7.81, 19.34], [-6.53, -11.4, 19.81], [-6.53, -8.61, 19.82], [-7.98, -13.85, 20.1], [-6.53, -12.97, 20.53], [-6.53, -10.0, 20.84], [-2.19, -9.92, 21.74], [-6.53, -12.69, 22.23], [-7.9, -12.5, 23.29], [-2.17, -9.7, 23.48], [-6.52, -8.7, 23.68], [-7.95, -14.0, 24.24], [-2.16, -11.17, 24.22], [-6.54, -14.88, 24.52], [-2.59, -1.84, 43.79], [-2.66, -5.26, 43.79], [-5.57, -3.49, 43.78], [-0.71, -1.84, 43.25], [-6.51, -5.22, 42.11], [-3.6, -3.53, 42.11], [-0.7, -1.84, 40.98], [-4.55, -5.26, 40.44], [-4.62, -1.84, 40.44], [-1.65, -3.49, 40.44], [-6.45, -5.23, 37.05], [-3.62, -3.59, 37.05], [-0.72, -1.82, 37.05], [-4.57, -5.23, 36.52], [-1.67, -3.55, 35.38], [-4.56, -1.86, 35.38], [-4.56, -5.24, 34.24], [-5.51, -3.59, 33.71], [-2.68, -5.23, 33.7], [-2.61, -1.82, 33.7], [-1.6, -3.56, 30.32], [-4.58, -1.92, 30.32], [-4.58, -5.21, 30.31], [-5.52, -3.56, 29.78], [-2.62, -1.88, 28.64], [-2.62, -5.25, 28.64], [-5.52, -3.57, 27.51], [-0.66, -1.92, 26.98], [-3.64, -3.56, 26.97], [-6.47, -5.21, 26.97], [-5.49, -6.9, 43.79], [-5.57, -10.32, 43.79], [-2.66, -8.55, 43.78], [-3.61, -6.9, 43.25], [-3.61, -10.28, 42.11], [-6.51, -8.59, 42.11], [-3.61, -6.91, 40.98], [-7.45, -10.32, 40.44], [-1.72, -6.9, 40.44], [-4.55, -8.55, 40.44], [-3.55, -10.3, 37.05], [-6.52, -8.65, 37.05], [-3.62, -6.88, 37.05], [-7.47, -10.3, 36.52], [-4.57, -8.61, 35.38], [-1.66, -6.92, 35.38], [-7.47, -10.3, 34.24], [-2.61, -8.65, 33.71], [-5.58, -10.3, 33.7], [-5.51, -6.88, 33.7], [-4.51, -8.63, 30.32], [-1.68, -6.98, 30.32], [-7.48, -10.27, 30.31], [-2.62, -8.63, 29.78], [-5.53, -6.94, 28.64], [-5.52, -10.32, 28.64], [-2.62, -8.63, 27.51], [-3.56, -6.98, 26.98], [-6.54, -8.63, 26.97], [-3.56, -10.28, 26.97], [-2.59, -11.97, 43.79], [-5.57, -0.19, 43.79], [-5.57, -13.61, 43.78], [-6.51, -11.97, 43.25], [-3.61, -0.15, 42.11], [-3.6, -13.66, 42.11], [-6.51, -11.97, 40.98], [-1.65, -0.19, 40.44], [-4.62, -11.97, 40.44], [-7.45, -13.62, 40.44], [-3.55, -0.17, 37.05], [-3.62, -13.72, 37.05], [-6.52, -11.94, 37.05], [-1.66, -0.17, 36.52], [-7.47, -13.68, 35.38], [-4.56, -11.99, 35.38], [-1.66, -0.17, 34.24], [-5.51, -13.72, 33.71], [-5.58, -0.17, 33.7], [-2.61, -11.95, 33.7], [-7.41, -13.69, 30.32], [-4.58, -12.05, 30.32], [-1.68, -0.15, 30.31], [-5.52, -13.69, 29.78], [-2.62, -12.01, 28.64], [-5.52, -0.19, 28.64], [-5.52, -13.7, 27.51], [-6.47, -12.05, 26.98], [-3.64, -13.69, 26.97], [-3.56, -0.15, 26.97]], "relaxed_positions_A": [[-5.08, -0.23, 6.79], [-3.63, -3.8, 6.61], [-3.63, -1.03, 6.73], [-5.08, -6.21, 6.91], [-3.63, -5.27, 7.32], [-3.63, -2.59, 7.68], [-5.08, -2.32, 8.64], [-3.63, -5.25, 9.07], [-5.08, -5.19, 10.02], [-5.08, -2.2, 10.38], [-3.63, -1.36, 10.82], [-5.08, -6.58, 11.04], [-5.08, -3.79, 11.04], [-3.63, -7.38, 11.53], [-5.08, -4.01, 12.76], [-3.63, 0.0, 13.24], [-3.63, -4.82, 13.26], [-5.08, -2.43, 13.46], [-3.63, -1.59, 13.91], [-3.63, -6.22, 14.29], [-5.08, -6.19, 15.23], [-3.63, -1.41, 15.64], [-5.08, -1.38, 16.58], [-5.08, -6.0, 16.96], [-3.63, -5.17, 17.41], [-5.08, -2.78, 17.61], [-5.08, -7.6, 17.63], [-3.63, -3.58, 18.11], [-5.08, -0.22, 19.34], [-3.63, -3.81, 19.8], [-3.63, -1.03, 19.79], [-5.07, -6.25, 20.1], [-3.63, -5.37, 20.54], [-3.63, -2.41, 20.82], [-5.08, -2.34, 21.74], [-3.62, -5.07, 22.24], [-5.01, -4.87, 23.28], [-5.09, -2.11, 23.48], [-3.63, -1.21, 23.87], [-5.04, -6.39, 24.22], [-5.13, -3.56, 24.24], [-3.62, -7.23, 24.51], [-2.18, -0.23, 6.79], [-6.53, -3.8, 6.61], [-0.73, -1.03, 6.73], [-2.18, -6.21, 6.91], [-6.53, -5.27, 7.32], [-0.73, -2.59, 7.68], [-2.18, -2.32, 8.64], [-6.53, -5.25, 9.07], [-2.18, -5.19, 10.02], [-2.18, -2.2, 10.38], [-0.73, -1.36, 10.82], [-2.18, -6.58, 11.04], [-2.18, -3.79, 11.04], [-6.53, -7.38, 11.53], [-2.18, -4.01, 12.76], [-0.73, 0.0, 13.24], [-6.53, -4.82, 13.26], [-2.18, -2.43, 13.46], [-0.73, -1.59, 13.91], [-6.53, -6.22, 14.29], [-2.18, -6.19, 15.23], [-0.73, -1.41, 15.64], [-2.18, -1.38, 16.58], [-2.18, -6.0, 16.96], [-6.53, -5.17, 17.41], [-2.18, -2.78, 17.61], [-2.18, -7.6, 17.63], [-0.73, -3.58, 18.11], [-2.18, -0.22, 19.34], [-6.53, -3.83, 19.85], [-0.73, -1.02, 19.8], [-2.18, -6.25, 20.1], [-6.53, -5.43, 20.54], [-0.73, -2.4, 20.83], [-2.18, -2.33, 21.74], [-6.52, -5.44, 22.36], [-2.23, -4.88, 23.28], [-2.17, -2.12, 23.48], [-0.73, -1.09, 23.7], [-2.19, -6.39, 24.21], [-2.13, -3.57, 24.23], [-6.52, -7.01, 23.66], [-5.08, -7.83, 6.79], [-3.63, -11.4, 6.61], [-3.63, -8.63, 6.73], [-5.08, -13.8, 6.91], [-3.63, -12.86, 7.32], [-3.63, -10.19, 7.68], [-5.08, -9.92, 8.64], [-3.63, -12.85, 9.07], [-5.08, -12.78, 10.02], [-5.08, -9.79, 10.38], [-3.63, -8.96, 10.82], [-5.08, -14.18, 11.04], [-5.08, -11.39, 11.04], [-3.63, -14.98, 11.53], [-5.08, -11.61, 12.76], [-3.63, -7.6, 13.24], [-3.63, -12.42, 13.26], [-5.08, -10.03, 13.46], [-3.63, -9.19, 13.91], [-3.63, -13.82, 14.29], [-5.08, -13.79, 15.23], [-3.63, -9.0, 15.64], [-5.08, -8.97, 16.58], [-5.08, -13.6, 16.96], [-3.63, -12.77, 17.41], [-5.08, -10.37, 17.61], [-5.08, -15.19, 17.63], [-3.63, -11.18, 18.11], [-5.08, -7.81, 19.34], [-3.63, -11.44, 19.85], [-3.63, -8.63, 19.78], [-5.08, -13.85, 20.1], [-3.63, -13.03, 20.56], [-3.63, -10.0, 20.83], [-5.06, -9.93, 21.75], [-3.62, -13.04, 22.39], [-5.15, -12.48, 23.29], [-5.07, -9.71, 23.49], [-3.62, -8.79, 23.93], [-5.12, -13.99, 24.24], [-5.06, -11.17, 24.24], [-3.63, -14.6, 23.68], [-2.18, -7.83, 6.79], [-6.53, -11.4, 6.61], [-6.53, -8.63, 6.73], [-7.98, -13.8, 6.91], [-6.53, -12.86, 7.32], [-6.53, -10.19, 7.68], [-2.18, -9.92, 8.64], [-6.53, -12.85, 9.07], [-7.98, -12.78, 10.02], [-2.18, -9.79, 10.38], [-6.53, -8.96, 10.82], [-7.98, -14.18, 11.04], [-2.18, -11.39, 11.04], [-6.53, -14.98, 11.53], [-7.98, -11.61, 12.76], [-6.53, -7.6, 13.24], [-6.53, -12.42, 13.26], [-2.18, -10.03, 13.46], [-6.53, -9.19, 13.91], [-6.53, -13.82, 14.29], [-7.98, -13.79, 15.23], [-6.53, -9.0, 15.64], [-2.18, -8.97, 16.58], [-7.98, -13.6, 16.96], [-6.53, -12.77, 17.41], [-2.18, -10.37, 17.61], [-7.98, -15.19, 17.63], [-6.53, -11.18, 18.11], [-2.18, -7.81, 19.34], [-6.53, -11.4, 19.81], [-6.53, -8.61, 19.81], [-7.98, -13.84, 20.1], [-6.53, -12.97, 20.54], [-6.53, -10.01, 20.84], [-2.19, -9.92, 21.75], [-6.53, -12.68, 22.24], [-7.91, -12.48, 23.3], [-2.16, -9.7, 23.49], [-6.52, -8.69, 23.69], [-7.95, -13.99, 24.24], [-2.15, -11.16, 24.24], [-6.53, -14.87, 24.51], [-2.59, -1.85, 43.63], [-2.67, -5.26, 43.63], [-5.57, -3.49, 43.62], [-0.71, -1.84, 43.09], [-6.52, -5.22, 41.96], [-3.61, -3.53, 41.96], [-0.71, -1.85, 40.82], [-4.55, -5.26, 40.29], [-4.63, -1.85, 40.28], [-1.65, -3.49, 40.28], [-6.45, -5.24, 36.9], [-3.62, -3.59, 36.9], [-0.72, -1.82, 36.89], [-4.57, -5.24, 36.36], [-1.67, -3.55, 35.22], [-4.56, -1.86, 35.22], [-4.57, -5.24, 34.08], [-5.51, -3.59, 33.55], [-2.68, -5.24, 33.55], [-2.61, -1.82, 33.55], [-1.63, -3.57, 30.31], [-4.54, -1.88, 30.26], [-4.55, -5.25, 30.25], [-5.51, -3.56, 29.7], [-2.61, -1.97, 28.61], [-2.6, -5.17, 28.61], [-5.5, -3.57, 27.47], [-0.67, -1.87, 26.99], [-3.57, -3.58, 26.93], [-6.5, -5.26, 26.99], [-5.5, -6.91, 43.63], [-5.57, -10.33, 43.63], [-2.67, -8.56, 43.62], [-3.61, -6.91, 43.09], [-3.61, -10.29, 41.96], [-6.51, -8.6, 41.96], [-3.61, -6.91, 40.82], [-7.46, -10.33, 40.29], [-1.72, -6.91, 40.28], [-4.55, -8.56, 40.28], [-3.55, -10.3, 36.9], [-6.53, -8.66, 36.9], [-3.62, -6.89, 36.89], [-7.47, -10.3, 36.36], [-4.57, -8.62, 35.22], [-1.66, -6.93, 35.22], [-7.47, -10.31, 34.08], [-2.61, -8.66, 33.55], [-5.58, -10.31, 33.55], [-5.51, -6.89, 33.55], [-4.59, -8.62, 30.28], [-1.71, -6.92, 30.28], [-7.48, -10.29, 30.3], [-2.66, -8.62, 29.75], [-5.6, -6.92, 28.65], [-5.51, -10.35, 28.63], [-2.62, -8.75, 27.53], [-3.62, -7.06, 26.92], [-6.49, -8.65, 27.0], [-3.6, -10.39, 26.96], [-2.59, -11.97, 43.63], [-5.57, -0.2, 43.63], [-5.57, -13.62, 43.62], [-6.51, -11.97, 43.09], [-3.61, -0.16, 41.96], [-3.61, -13.66, 41.96], [-6.51, -11.98, 40.82], [-1.65, -0.2, 40.29], [-4.63, -11.98, 40.28], [-7.46, -13.62, 40.28], [-3.55, -0.18, 36.9], [-3.62, -13.72, 36.9], [-6.53, -11.95, 36.89], [-1.67, -0.17, 36.36], [-7.47, -13.68, 35.22], [-4.56, -11.99, 35.22], [-1.66, -0.18, 34.08], [-5.51, -13.72, 33.55], [-5.58, -0.18, 33.55], [-2.61, -11.95, 33.55], [-7.49, -13.72, 30.3], [-4.59, -12.04, 30.31], [-1.7, -0.22, 30.28], [-5.56, -13.72, 29.76], [-2.61, -11.99, 28.66], [-5.58, -0.21, 28.67], [-5.51, -13.6, 27.54], [-6.5, -11.98, 26.95], [-3.57, -13.67, 27.06], [-3.56, -0.11, 26.88]], "largest_force_eV_per_A": 0.121}, "notes_on_the_results": {"warnings": ["The slab of Si₃N₄ carries a field, by which its levels are put 0.16 eV higher at the interface than in its middle. The values are less sure for that.", "Alone, the slab of Si₃N₄ has states deep in its gap, as a face that isn't fully reconstructed does. Its bare levels, the dipole and the work may therefore be far from a real surface's, and so may the line-up where the crystals hardly bond."]}, "run_times": ["structure search with the learned potential PET-MAD and D3 (258 atoms): 863 s on 16 vCPUs (AMD EPYC).", "r²SCAN+rVV10 potentials and edges of a bulk crystal in our DFT code, 2 runs (10 to 14 atoms): 7 to 22 s each on 16 vCPUs (AMD EPYC).", "HSE06 band edges of a bulk crystal in our DFT code, 2 runs (10 to 14 atoms): 12 to 52 s each on 16 vCPUs (AMD EPYC).", "r²SCAN+rVV10 relaxation of a slab in our DFT code (258 atoms): 2,461 s on 60 vCPUs (Intel Xeon).", "r²SCAN+rVV10 single point of a slab in our DFT code (258 atoms): 317 s on 60 vCPUs (Intel Xeon).", "r²SCAN+rVV10 relaxation of a slab in our DFT code, 2 runs (90 to 168 atoms): 185 to 618 s each on 16 vCPUs (AMD EPYC, Intel Xeon).", "r²SCAN+rVV10 single point of a slab in our DFT code, 2 runs (90 to 168 atoms): 54 to 70 s each on 16 vCPUs (AMD EPYC)."]}